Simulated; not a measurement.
{"property": "segregation of a dopant, solute or vacancy to a planar fault", "host": "Ge", "host_structure": "diamond-cubic", "fault": "intrinsic stacking fault on (1 1 1)", "guest": "N on a site of Ge, at a charge of +1", "series": ["Guests on sites of Ge at the intrinsic stacking fault on (1 1 1) in diamond-cubic Ge"], "definition": "A segregation energy is that of the cell with the guest at a site, less that with it at the reference, 12.7 Å from the fault's middle. A negative one means that the fault binds the guest. The cell has a uniform background of opposite charge, and no free carriers. The record is for this charge alone, which needn't be the stable one.", "method": "r²SCAN in VASP 6.6.1, with plane waves and PAW, in a fixed periodic cell of 192 sites, in which the faults lie 26 Å apart and the guest 13.9 Å from its images. The learned potential PET-MAD, which knows no charge, relaxed 20 starts, with the guest or its neighbours pushed off each site. r²SCAN relaxed every atom, from each ideal site, shaken and without symmetry. It took the PAW files Ge and N, and our own optimiser moved the atoms. Any Bader charges are critic2's, on VASP's grid, and any moments are within the PAW spheres. The plane waves had a cutoff of 500 eV, with Gaussian smearing of 0.01 eV, and energies are taken to zero width. The k-mesh was 2×2×1, shifted off Γ. Each final structure was run with and without spin, unless it had closed shells and a gap of over 0.4 eV, and the lower state kept. HSE06 and PBEsol repeated the main sites as single points on r²SCAN's structures, at 500 and 500 eV. The structures were scaled by 1.004 for PBEsol, which brings the pure host to that functional's own volume. HSE06 began from r²SCAN's spin, at the one k-point (¼, ¼, ¼) and with a coarser grid for the orbitals, and its energies add r²SCAN's change from those to its own mesh and grid. There is no spin–orbit coupling, and no vibration or temperature. Neighbours are listed out to 3.00 Å, or to 1.22 times the nearest one's distance if that is more. The clean fault's and the perfect crystal's values are from smaller cells, with their own meshes and cutoffs. VASP's warning BRMIX is harmless where it comes from starting a charged cell with neutral atoms' densities.", "known_errors": "No segregation energy has been checked against a measurement. Wider or longer cells moved ten guests' energies by 0.003 eV (3%) on average, and at most by 0.019. A search with about three times the starts, and harder shakes, changed one of 32 cases drawn at random by over 0.01 eV: an interstitial H, by 0.08. None of those guests had a lone pair. Any checks and tests that are quoted were made in another program, our DFT code, on like cells. On 33 cases in semiconductors, the two programs' segregation energies differed on average by 0.005 eV (2%) in r²SCAN and 0.004 (2%) in HSE06, and at most by 0.04 of 1.5 eV.", "segregation_energy_on_the_site_nearest_the_fault's_middle_eV": {"r2SCAN": -0.009, "HSE06": -0.026, "PBEsol": -0.018}, "agreement": "A method is within 0.01 of zero, so the sign is unsure. They span 0.017, or 96% of their mean size.", "lowest_site_near_the_fault": {"height_ang": -3.71, "segregation_energy_eV": {"r2SCAN": -0.017, "HSE06": -0.019, "PBEsol": -0.012}}, "sites": [{"height_ang": -0.41, "segregation_energy_eV": {"r2SCAN": -0.009, "HSE06": -0.026, "PBEsol": -0.018}, "r2SCAN": {"without_the_guest": {"stacking": "hexagonal", "neighbours_ang": "3 Ge at 2.462, 1 Ge at 2.476"}, "neighbours_ang": "1 Ge at 2.120, 2 Ge at 2.125, 1 Ge at 2.167", "move_off_the_site_ang": 0.03, "bader_charge_e": -1.3, "gap_on_a_mesh_that_misses_the_band_edges_eV": 0.31}}, {"height_ang": -2.89, "segregation_energy_eV": {"r2SCAN": 0.033, "HSE06": 0.024, "PBEsol": 0.024}, "r2SCAN": {"without_the_guest": {"stacking": "hexagonal", "neighbours_ang": "3 Ge at 2.460, 1 Ge at 2.476"}, "neighbours_ang": "3 Ge at 2.131, 1 Ge at 2.163", "move_off_the_site_ang": 0.01, "bader_charge_e": -1.3, "gap_on_a_mesh_that_misses_the_band_edges_eV": 0.3}}, {"height_ang": -3.71, "segregation_energy_eV": {"r2SCAN": -0.017, "HSE06": -0.019, "PBEsol": -0.012}, "r2SCAN": {"without_the_guest": {"stacking": "cubic", "neighbours_ang": "4 Ge at 2.460"}, "neighbours_ang": "4 Ge at 2.134", "move_off_the_site_ang": 0.01, "bader_charge_e": -1.3, "gap_on_a_mesh_that_misses_the_band_edges_eV": 0.28}}, {"height_ang": -10.27, "segregation_energy_eV": {"r2SCAN": 0.004}, "r2SCAN": {"without_the_guest": {"stacking": "cubic", "neighbours_ang": "4 Ge at 2.459"}, "neighbours_ang": "2 Ge at 2.135, 2 Ge at 2.139", "move_off_the_site_ang": 0.0, "bader_charge_e": -1.3, "gap_on_a_mesh_that_misses_the_band_edges_eV": 0.24}}, {"height_ang": -12.73, "role": "the reference", "stands_at_eV": 0.0, "r2SCAN": {"without_the_guest": {"stacking": "cubic", "neighbours_ang": "4 Ge at 2.459"}, "neighbours_ang": "3 Ge at 2.137, 1 Ge at 2.140", "move_off_the_site_ang": 0.0, "bader_charge_e": -1.3, "gap_on_a_mesh_that_misses_the_band_edges_eV": 0.23}}], "clean_fault_r2SCAN": {"energy_mJ_per_m2": 77.3, "expansion_along_the_normal_ang": 0.038, "volume_for_each_site_ang3": 22.94}, "perfect_crystal_r2SCAN": {"space_group": "Fd-3m (227)", "unstrained_cell_to_which_the_indices_refer": {"a_ang": 5.68, "b_ang": 5.68, "c_ang": 5.68, "alpha": 90.0, "beta": 90.0, "gamma": 90.0}, "bulk_modulus_at_fixed_shape_and_sites_GPa": 73, "unstrained_gap_on_its_own_denser_mesh_eV": 0.37}, "structures_r2SCAN": {"about": "The atoms are those nearest the guest, in Å from it, with z along the fault's normal.", "cell_ang": [[12.049, -6.957, 0.0], [0.0, 13.913, 0.0], [0.0, 0.0, 26.272]], "at_a_height_of_-0.41_ang": ["N 0.000 0.000 0.000", "Ge 1.733 0.999 0.702", "Ge -1.737 1.001 0.704", "Ge 0.000 -2.007 0.704", "Ge 0.002 -0.001 -2.167", "Ge 1.926 3.413 -0.041", "Ge -3.919 -0.041 -0.041", "Ge -1.925 3.414 -0.042", "Ge 3.920 -0.042 -0.041", "Ge -1.993 -3.376 -0.041", "Ge 1.996 -3.377 -0.042", "Ge 1.940 1.118 3.226", "Ge -1.940 1.118 3.227", "Ge 0.000 -2.242 3.226", "Ge -1.986 1.144 -3.216", "Ge 1.988 1.145 -3.216", "Ge 0.000 -2.296 -3.216", "Ge 0.001 -0.001 4.191"], "at_the_reference": ["N 0.000 0.000 0.000", "Ge -0.004 -0.003 2.135", "Ge 1.745 1.007 -0.713", "Ge -0.002 -2.016 -0.712", "Ge -1.749 1.007 -0.713", "Ge 1.937 1.119 -3.217", "Ge 0.000 -2.235 -3.218", "Ge 1.978 -1.145 3.184", "Ge -0.002 2.285 3.184", "Ge -1.937 1.119 -3.219", "Ge -1.985 -1.146 3.183", "Ge 1.937 3.415 0.020", "Ge 3.926 -0.029 0.020", "Ge 1.988 -3.387 0.021", "Ge -1.991 -3.386 0.021", "Ge -1.940 3.416 0.020", "Ge -3.929 -0.031 0.021"]}, "run_times": ["r²SCAN relaxation of the perfect crystal, in VASP (2 atoms): 169 s on 16 vCPUs (AMD EPYC).", "r²SCAN relaxation of a fault, with single points of it and of the perfect crystal, in VASP (16 atoms): 243 s on 32 vCPUs (AMD EPYC).", "a search of a guest's sites and forms on the learned potential PET-MAD (192 atoms): 66 s on 16 vCPUs (Intel Xeon).", "r²SCAN runs of the wide cell without a guest, in VASP, 2 runs (192 atoms): 970 to 1,916 s each on 32 vCPUs (AMD EPYC, Intel Xeon).", "r²SCAN relaxation and single point of a guest at one site, in VASP, 5 runs (192 atoms): 5,359 to 8,622 s each on 32 vCPUs (AMD EPYC).", "HSE06 single points on r²SCAN's structures, in VASP, 4 runs (192 atoms): 3,472 to 3,563 s each on 32 vCPUs (AMD EPYC, Intel Xeon).", "PBEsol search for the perfect crystal's volume, in VASP (2 atoms): 15 s on 16 vCPUs (AMD EPYC).", "PBEsol single points on r²SCAN's structures, in VASP, 4 runs (192 atoms): 1,914 to 3,016 s each on 32 vCPUs (AMD EPYC)."]}